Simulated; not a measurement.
{"subject": "a clean grain boundary", "material": "HfN (rock salt)", "boundary": "Σ67 (337)[1-10] symmetric tilt boundary", "method": "Plane-wave PAW DFT in our DFT code, at 0 K, without vibrations or spin–orbit coupling. The cell is a periodic bicrystal of 88 atoms, with two equivalent boundaries about 13 Å apart. r²SCAN relaxed its atoms (to 0.01 eV/Å, from a shaken start in place of the program's test for saddles) and its third vector, with the other two held at r²SCAN's bulk lattice. The boundary's energy is the bicrystal's excess over the perfect crystal, on the same k-points in the plane. The work of separation is the energy to part one boundary into two faces in the same repeat, so it has no plastic work and no larger reconstruction. The faces are as the cut leaves them, and may keep part of the boundary. They may also be rough, or rebuild within that repeat as they relax. r²SCAN relaxed the faces on a coarser mesh, and their energy is on the bicrystal's. The values in PBEsol and RPBE are single points on r²SCAN's structures, scaled evenly to each method's own bulk volume. The bicrystal's mesh has 88 k-points, a Gaussian smearing of 0.15 eV is extrapolated to none, and the smooth cutoff's middle is 510 eV in r²SCAN, 480 eV in PBEsol and 480 eV in RPBE. The search for lower electronic states was on for these energies.", "search": "Potentials only proposed the structures. 3,638 trials, many with annealing, varied the grains' slide and the boundary's number of atoms, in repeats of up to 2 coincidence cells, at the crystal's own composition. Most ran on the learned potential NEP89, and the learned potential PET-MAD ranked the best. The first two searches, which were independent, ended on the same energy. r²SCAN relaxed 5 candidates, and this is the lowest that ended soundly, or the simplest within 0.003 J/m² plus 0.7% of it. The cut is the weaker in r²SCAN of the two weakest that the potential found in 722 trials, in the boundary's own repeat and a larger one. It tried flat and wavy cuts, and others from annealing which side each atom goes to, on a fitted count of broken bonds.", "lab_check": "Our energies of conducting compounds' boundaries have no lab check, as we found no usable measurement.", "our_tests": "These are of samples from all our crystals. Of 62 boundaries searched again, about three times as long and from other seeds, 4 fell by 3 to 5% in energy and no other by over 1%. In 30, grains 1.7 times as thick changed the energy by 1.3% on average (at most 6.5%), and the excess volume by 0.03 Å (10% of its mean). Relaxing 13 again, with no symmetry and the program's own tolerances and test for saddles, left 12 within 0.5%, while one grain of the other transformed. On six, VASP's r²SCAN was within 3% of our DFT code's in the work of separation, and in the energy within 4%, or 0.003 J/m² for a twin of 0.02.", "doubts": ["Its work of separation is an upper bound, as a larger repeat or a further search may find a weaker cut.", "Some of these results are doubtful; see the notes after them."], "geometry": {"relation": "The upper grain is the lower one turned by 180° about the boundary's normal.", "disorientation_deg": 60.5, "lower_grain's_directions": {"x": "[1-10]", "y": "[77-6]"}, "r²SCAN_lattice_constants_A": [4.525, 4.525, 4.525], "in_series": ["symmetric tilt about [1-10], at 62.4° (the tilt angle, which is 0° on (001))"]}, "boundary_energy_J_m2": {"r²SCAN": 1.887, "PBEsol": 2.478, "RPBE": 1.682}, "work_of_separation_J_m2": {"r²SCAN": 2.71, "PBEsol": 2.72, "RPBE": 2.06}, "agreement": "The methods agree on the sign of the boundary's energy, and span 42% of r²SCAN's value. The methods agree on the sign of the work of separation, and span 24% of r²SCAN's value.", "r²SCAN_plain_faces": {"about": "r²SCAN relaxed the perfect crystal's slab, 14 Å thick or more and in its smallest repeat, at the flat cut on this plane that the potential found weakest. Where the grains' planes differ, it's the mean of their two slabs. The work to those faces is the work of that cleaving less the boundary's energy.", "work_of_cleaving_the_perfect_crystal_J_m2": 4.75, "work_of_separation_to_those_faces_J_m2": 2.86}, "r²SCAN_form": {"about": "A bond joins unlike atoms within 2.83 Å, so any between like atoms go uncounted. An atom is disturbed if its nearest shells, of twelve or more atoms, lie, as a root mean square, over a tenth of the shortest bond from their places in either grain. A hole's radius is the distance from its middle to the nearest nucleus. Counts are for one boundary.", "excess_volume_A3_per_A2": 0.89, "repeat_in_coincidence_cells": 1, "repeat's_area_A2": 41.9, "the_boundary's_plane_is": "no mirror or glide plane", "disturbed_atoms_per_nm2": 52.5, "net_bonds_missing_per_nm2": 23.9, "bonds_cut_in_separation_per_nm2": 21.5, "shortest_distances_A": {"bicrystal": {"Hf–Hf": 3.07, "Hf–N": 2.04, "N–N": 2.88}, "bulk": {"Hf–Hf": 3.2, "Hf–N": 2.26, "N–N": 3.2}}, "roomiest_hole's_radius_A": {"bicrystal": 2.25, "bulk": 1.96}}, "r²SCAN_sites": {"about": "The 12 most disturbed of the boundary's unlike sites, and then the bulk's.", "columns": ["element", "height_over_the_boundary_A", "in_each_repeat", "bonds", "shortest_bond_A", "mean_bond_A", "voronoi_volume_A3"], "rows": [["N", 0.58, 1, 4, 2.11, 2.17, 14.9], ["N", -2.02, 1, 4, 2.04, 2.09, 12.5], ["Hf", 0.73, 1, 4, 2.18, 2.3, 16.2], ["Hf", -1.25, 1, 4, 2.26, 2.29, 16.2], ["Hf", 2.52, 1, 6, 2.11, 2.27, 11.7], ["N", 2.71, 1, 4, 2.09, 2.13, 15.1], ["Hf", -0.28, 1, 4, 2.04, 2.19, 14.9], ["Hf", -1.92, 1, 5, 2.13, 2.33, 14.2], ["Hf", -0.18, 1, 5, 2.14, 2.22, 13.9], ["N", -1.1, 1, 6, 2.25, 2.29, 12.0], ["N", 2.07, 1, 5, 2.23, 2.24, 13.4], ["N", 0.46, 1, 6, 2.23, 2.31, 12.0], ["Hf", "bulk", null, 6, 2.26, 2.26, 11.6], ["N", "bulk", null, 6, 2.26, 2.26, 11.6]]}, "r²SCAN_other_forms": [{"repeat_in_coincidence_cells": 1, "boundary_energy_J_m2": 1.9, "excess_volume_A3_per_A2": 0.84}, {"repeat_in_coincidence_cells": 1, "boundary_energy_J_m2": 1.908, "excess_volume_A3_per_A2": 0.67}], "r²SCAN_structure": {"about": "The relaxed bicrystal, in Cartesian Å. One boundary lies at z = 13.05, and the other at about 0.", "cell": [[3.2, 0.0, 0.0], [1.6, 13.096, 0.0], [0.0, 0.0, 26.103]], "atoms": ["N 4.00 12.90 0.46", "N 0.80 4.86 0.58", "Hf 4.00 8.89 0.73", "Hf 0.80 1.24 1.12", "N 2.40 10.35 1.64", "N 2.40 2.53 2.07", "Hf 4.00 11.72 2.40", "Hf 0.80 4.03 2.52", "N 4.00 7.99 2.71", "N 0.80 0.05 3.09", "Hf 2.40 9.19 3.44", "N 2.40 5.25 3.57", "Hf 2.40 1.38 3.97", "Hf 4.00 6.65 4.32", "N 4.00 10.57 4.34", "N 0.80 2.81 4.65", "Hf 2.40 11.97 5.12", "N 2.40 7.99 5.35", "Hf 2.40 4.10 5.52", "N 2.40 0.17 5.97", "Hf 4.00 9.39 6.24", "N 0.80 5.51 6.28", "Hf 0.80 1.57 6.62", "N 2.40 10.72 7.11", "Hf 2.40 6.80 7.24", "N 2.40 2.91 7.46", "Hf 4.00 12.09 7.93", "N 4.00 8.18 8.12", "Hf 0.80 4.31 8.23", "N 0.80 0.39 8.56", "Hf 2.40 9.51 9.10", "N 2.40 5.60 9.18", "Hf 2.40 1.74 9.41", "N 4.00 10.94 9.87", "Hf 4.00 6.95 10.07", "N 0.80 3.11 10.07", "N 2.40 8.18 11.02", "Hf 2.40 4.35 11.03", "N 2.40 0.48 11.03", "Hf 2.40 12.17 11.13", "Hf 4.00 9.57 11.80", "N 0.80 5.64 11.95", "Hf 2.40 1.55 12.77", "Hf 2.40 7.02 12.88", "N 0.80 0.19 13.51", "N 4.00 8.24 13.63", "Hf 0.80 4.20 13.78", "Hf 4.00 11.85 14.17", "N 2.40 2.74 14.69", "N 2.40 10.56 15.12", "Hf 0.80 1.37 15.45", "Hf 4.00 9.07 15.57", "N 0.80 5.10 15.77", "N 4.00 13.04 16.14", "Hf 2.40 3.90 16.49", "N 2.40 7.85 16.63", "Hf 2.40 11.71 17.02", "Hf 0.80 6.45 17.37", "N 0.80 2.53 17.39", "N 4.00 10.29 17.70", "Hf 2.40 1.12 18.17", "N 2.40 5.10 18.40", "Hf 2.40 8.99 18.57", "N 2.40 12.93 19.02", "Hf 0.80 3.71 19.29", "N 4.00 7.59 19.33", "Hf 4.00 11.53 19.68", "N 2.40 2.38 20.16", "Hf 2.40 6.30 20.29", "N 2.40 10.18 20.51", "Hf 0.80 1.01 20.98", "N 0.80 4.91 21.17", "Hf 4.00 8.79 21.28", "N 4.00 12.70 21.61", "Hf 2.40 3.58 22.16", "N 2.40 7.50 22.23", "Hf 2.40 11.35 22.46", "N 0.80 2.15 22.92", "Hf 0.80 6.15 23.12", "N 4.00 9.99 23.13", "N 2.40 4.92 24.07", "Hf 2.40 8.74 24.08", "N 2.40 12.62 24.09", "Hf 2.40 0.93 24.18", "Hf 0.80 3.53 24.85", "N 4.00 7.45 25.00", "Hf 2.40 11.55 25.82", "Hf 2.40 6.07 25.93"]}, "notes_on_the_results": {"doubts": ["The grains are distorted even in their middles (an atom's neighbours lie up to 0.14 Å from their places), so the two boundaries interact. ", "Its other forms may differ from it only in their grains' thickness.", "In r²SCAN and RPBE the cleaved cell is spin-polarised."]}, "run_times": ["search for the boundary's low forms, on the learned potential NEP89 (in LAMMPS) and the learned potential PET-MAD, 4 runs: 940 to 1,302 s each on 16 vCPUs (AMD EPYC, Intel Xeon).", "r²SCAN relaxation of the bulk, in our DFT code (2 atoms): 20 s on 16 vCPUs (AMD EPYC).", "r²SCAN relaxation of one form of the boundary, with single points of it and of the perfect crystal, in our DFT code, 4 runs (88 atoms): 609 to 1,252 s each on 16 vCPUs (AMD EPYC, Intel Xeon).", "r²SCAN relaxation of one form of the boundary, with single points of it and of the perfect crystal, in our DFT code (184 atoms): 1,797 s on 32 vCPUs (Intel Xeon).", "r²SCAN single points of the bicrystal and the perfect crystal, in our DFT code, 3 runs (88 atoms): 84 to 95 s each on one H100.", "search for the weakest cut, on the learned potential PET-MAD, 2 runs (88 to 176 atoms): 142 to 145 s each on 16 vCPUs (AMD EPYC, Intel Xeon).", "r²SCAN relaxation and single point of the cleaved cell, in our DFT code, 5 runs (52 to 176 atoms): 103 to 476 s each on one H100.", "search for the weakest cut, by annealing on broken bonds and then on the learned potential PET-MAD, 2 runs (88 to 176 atoms): 337 to 353 s each on 16 vCPUs (AMD EPYC).", "r²SCAN single point of the bicrystal, on the k-points of its wider cleaved cell, in our DFT code (88 atoms): 67 s on one H100.", "PBEsol relaxation of the bulk, in our DFT code (2 atoms): 17 s on 16 vCPUs (AMD EPYC).", "PBEsol single points of the bicrystal and the perfect crystal, in our DFT code (88 atoms): 31 s on one H100.", "PBEsol single point of the cleaved cell, in our DFT code (88 atoms): 51 s on one H100.", "RPBE relaxation of the bulk, in our DFT code (2 atoms): 18 s on 16 vCPUs (AMD EPYC).", "RPBE single points of the bicrystal and the perfect crystal, in our DFT code (88 atoms): 34 s on one H100.", "RPBE single point of the cleaved cell, in our DFT code (88 atoms): 83 s on one H100.", "search for the perfect crystal's weakest flat cut, on the learned potential PET-MAD (52 atoms): 38 s on 8 vCPUs (AMD EPYC)."]}